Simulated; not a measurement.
{"material": "Fm-3m PbSe(110) on Pca2₁ ZrO₂(110)", "family": "junctions of semiconductors and insulators", "design": {"substrate": "ZrO2 Pca2_1", "film": "PbSe", "fit": 1}, "method": "One abrupt interface between two stoichiometric slabs in vacuum, at 0 K, with the film strained to the substrate. Indices are on the axes of each space group's standard setting. Each crystal was relaxed beforehand in r²SCAN+rVV10 in VASP. The learned potential PET-MAD ranked its faces and endings, and with D3 chose the arrangement, and but for magnetic metals and some other magnets set the film's thinning and inner displacements and each slab's far face, which DFT holds as they are. r²SCAN+rVV10 in our DFT code (PAW, 480 eV, dipole correction) relaxed up to 6 Å on each side of the interface, and the same atoms of each slab alone, for up to three pairs of endings. The values are those of the pair with the highest work of separation less the cost of its two cuts, which is the potential's less what the bare slabs gain in DFT. Band edges are those of the unstrained bulk crystals in HSE06, plus any spin–orbit shift, lined up by the atoms' potentials in each slab's middle, and followed to the interface along any field there. The spin–orbit shifts of PbSe are HSE06's own, on that build. They're how far the whole zone's edges move, against the mean potential, when the coupling is turned on. The spin–orbit shifts of ZrO₂ are from r²SCAN in VASP.", "check_against_measurements": {"summary": "The valence offsets were compared with published measurements on 103 pairs, whatever face was measured, and the conduction offsets on 40, many of them derived from measured gaps. They were 0.91 and 0.93 eV off (root mean square). Half of the valence offsets were within 0.38 eV, but 19 missed by over 1 eV, and the worst by 3.9 eV. Sorted afterwards, those with a face that is said to be made neutral by a partly filled plane, or with a warning of a field, did no better than predicting no change, and those with a gap of over 6 eV were about 1.2 eV off. The work and the dipole are unchecked. About a fifth of the library was added after this comparison: most of its magnets, ordered alloys and semimetals, every crystal of over 24 atoms, and those with Pr, Nd or a noble gas.", "properties": {"valence offset": {"bar": "missed, with a mean error in a change of 0.92 eV, against a bar of 0.35 and 1.76 for predicting no change", "least_change_taken_as_resolved": "0.95 eV"}, "conduction offset": {"bar": "missed, with a mean error in a change of 0.70 eV, against a bar of 0.35 and 1.42 for predicting no change", "least_change_taken_as_resolved": "0.95 eV"}}}, "known_limit": "Our DFT code often warns that a k-mesh, which is shifted off Γ, lacks the crystal's symmetry. For 107 bulk crystals with that warning, the HSE06 gaps were within 0.1 eV of VASP's. Its effect on the slabs is untested.", "warnings": ["Nothing tests how far the two crystals would react in time, or whether this interface could be grown. Other faces, endings or oxygen contents can give very different values."], "caution": "Some of these results are doubtful; see the notes after them.", "substrate": {"formula": "ZrO2", "space_group": "Pca2_1", "lattice_lengths_A": [5.272, 5.064, 5.085], "face": "(110)", "cells_in_the_ending": 1, "outer_planes_before_relaxing": "ZrO₃, Zr at 0.4 Å, O at 0.9 Å, O at 1.3 Å", "on_the_relaxed_bare_face": "each element's outermost atom lies at a depth of 0.0 Å for O and 0.4 Å for Zr", "hse06_gap_eV": 5.5, "r2scan_rvv10_gap_without_spin_orbit_coupling_eV": 4.39, "spin_orbit_coupling_included": true, "bare_ionisation_energy_eV": 6.95, "bare_electron_affinity_eV": 1.45}, "film": {"formula": "PbSe", "space_group": "Fm-3m", "lattice_lengths_A": [6.145, 6.145, 6.145], "face": "(110)", "cells_in_the_ending": 1, "outer_planes_before_relaxing": "PbSe, PbSe at 2.2 Å", "on_the_relaxed_bare_face": "each element's outermost atom lies at a depth of 0.0 Å for Se and 0.1 Å for Pb", "note": "The lattice lengths are the unstrained crystal's, and the bare levels the strained film's.", "hse06_gap_eV": 0.15, "r2scan_rvv10_gap_without_spin_orbit_coupling_eV": 0.57, "spin_orbit_coupling_included": true, "bare_ionisation_energy_eV": 4.6, "bare_electron_affinity_eV": 4.45}, "fit": "3 cells of PbSe(110) on 2 of ZrO₂(110), with [1-1-2] along [1-10], in 74.3 Å² and 186 atoms; the film is strained by −2.9% and −4.4% in the plane and +3.6% along its normal", "values": {"valence_offset_eV": 3.02, "conduction_offset_eV": -2.33, "work_of_separation_J_per_m2": 0.8, "shortest_distance_across_A": 2.33, "interface_dipole_eV": 0.67, "alignment": "straddling (type I), with the lower conduction edge in PbSe and the higher valence edge in PbSe"}, "standard_errors": {}, "definitions": {"valence_offset_eV": "The film's valence edge less the substrate's.", "conduction_offset_eV": "The film's conduction edge less the substrate's.", "work_of_separation_J_per_m2": "The energy to part the interface into two relaxed slabs, with the film still strained.", "shortest_distance_across_A": "The shortest distance between an atom of the substrate and one of the film.", "interface_dipole_eV": "How far joining raises the film's levels against the substrate's, from where a common vacuum level puts them."}, "search": ["the learned potential PET-MAD, with D3's dispersion, relaxed 32 placings of 2 pairs of endings, and has a work of separation of 0.88 J/m² for this one", "ZrO₂ ends, before relaxing and in one cell of its face, in ZrO₃, Zr at 0.4 Å, O at 0.9 Å, O at 1.3 Å", "PbSe ends, before relaxing and in one cell of its face, in PbSe, PbSe at 2.2 Å"], "other_endings": ["in the same DFT with ZrO₂ ending in O, Zr₂O at 0.6 Å, O₂ at 0.9 Å, ZrO₃ at 2.4 Å, which ranks 0.16 J/m² behind: valence offset +3.17 eV, conduction offset −2.18 eV, dipole +0.72 eV and work of separation 0.79 J/m², with a bare ionisation energy of 7.05 eV for ZrO₂ and Pb–O nearest across (its joined cell's furthest atom, of O, moved 0.64 Å)"], "bonding": "shortest distance across 2.33 Å (Pb–O, the film's atom first); contacts within 1.17 times their covalent radii and 0.7 Å of both atoms' shortest: Pb–O 1.3 per nm² at 2.33 Å, Se–Zr 2.7 per nm² at 2.74–2.90 Å, Pb–Zr 1.3 per nm² at 3.19 Å", "structure": {"cell_A": [[0.0, 7.31, 0.0], [-10.171, 0.0, 0.0], [0.0, 0.0, 56.0]], "symbols": "O O O Zr Zr O O Zr Zr O O O O O O Zr Zr O O Zr Zr O O O O O O Zr Zr O O Zr Zr O O O O O O Zr Zr O O Zr Zr O O O O O O Zr Zr O O Zr Zr O O O O O O Zr Zr O O Zr Zr O O O O O O Zr Zr O O Zr Zr O O O O O O Zr Zr O O Zr Zr O O O O O O Zr Zr O O Zr Zr O O O O O O Zr Zr O O Zr Zr O O O Pb Se Pb Se Pb Se Pb Se Pb Se Pb Se Pb Se Pb Se Pb Se Pb Se Pb Se Pb Se Pb Se Pb Se Pb Se Pb Se Pb Se Pb Se Pb Se Pb Se Pb Se Pb Se Pb Se Pb Se Pb Se Pb Se Pb Se Pb Se Pb Se Pb Se Pb Se Pb Se Pb Se", "substrate_atoms": 120, "positions_from_the_learned_potential_A": [[-3.87, 3.36, 7.27], [-1.64, 0.46, 7.31], [-1.23, 3.26, 7.48], [-5.05, 4.95, 7.72], [-5.15, 1.58, 7.76], [-4.23, 6.87, 7.82], [-1.77, 5.37, 8.64], [-2.53, 3.38, 9.06], [-2.52, 7.21, 9.07], [-3.81, 1.69, 9.38], [-4.31, 4.56, 9.5], [-1.24, 1.62, 9.5], [-3.82, 6.86, 10.88], [-1.82, 3.97, 10.93], [-1.27, 6.76, 11.04], [-5.06, 1.26, 11.19], [-5.1, 5.09, 11.33], [-4.37, 3.1, 11.79], [-1.83, 1.59, 12.24], [-2.53, 6.93, 12.75], [-2.53, 3.4, 12.88], [-3.81, 5.25, 13.01], [-4.38, 0.7, 13.1], [-1.27, 5.11, 13.13], [-3.81, 3.08, 14.55], [-1.83, 0.18, 14.58], [-1.27, 2.94, 14.68], [-5.08, 4.8, 14.81], [-5.08, 1.26, 14.93], [-4.38, 6.6, 15.44], [-1.83, 5.1, 15.89], [-2.53, 3.13, 16.41], [-2.53, 6.9, 16.53], [-3.81, 1.45, 16.66], [-4.38, 4.2, 16.75], [-1.27, 1.31, 16.79], [-3.81, 6.58, 18.2], [-1.83, 3.69, 18.24], [-1.27, 6.45, 18.33], [-5.08, 0.99, 18.46], [-5.08, 4.77, 18.58], [-4.38, 2.8, 19.09], [-1.8, 1.3, 19.59], [-2.54, 6.61, 19.99], [-2.54, 3.11, 20.19], [-3.83, 4.98, 20.3], [-4.32, 0.45, 20.43], [-1.29, 4.8, 20.47], [-3.8, 2.92, 21.91], [-1.77, 7.13, 21.86], [-1.3, 2.63, 22.08], [-5.1, 4.52, 22.14], [-5.1, 1.04, 22.23], [-4.39, 6.31, 22.77], [-1.77, 4.84, 23.41], [-2.55, 2.84, 23.8], [-2.58, 6.72, 23.62], [-3.73, 1.17, 23.71], [-4.22, 3.9, 24.29], [-1.3, 0.91, 24.23], [-8.96, 3.36, 7.27], [-6.73, 0.46, 7.31], [-6.32, 3.26, 7.48], [-10.13, 4.95, 7.72], [-0.07, 1.58, 7.76], [-9.32, 6.87, 7.82], [-6.86, 5.37, 8.64], [-7.62, 3.38, 9.06], [-7.6, 7.21, 9.07], [-8.89, 1.69, 9.38], [-9.4, 4.56, 9.5], [-6.33, 1.62, 9.5], [-8.91, 6.86, 10.88], [-6.91, 3.97, 10.93], [-6.36, 6.76, 11.04], [-10.14, 1.26, 11.19], [-0.02, 5.09, 11.33], [-9.46, 3.1, 11.79], [-6.92, 1.59, 12.24], [-7.62, 6.93, 12.75], [-7.62, 3.4, 12.88], [-8.9, 5.25, 13.01], [-9.46, 0.7, 13.1], [-6.36, 5.11, 13.13], [-8.9, 3.08, 14.55], [-6.92, 0.18, 14.58], [-6.36, 2.94, 14.68], [-10.16, 4.8, 14.81], [-10.16, 1.26, 14.93], [-9.46, 6.6, 15.44], [-6.92, 5.1, 15.89], [-7.62, 3.13, 16.41], [-7.62, 6.9, 16.53], [-8.9, 1.45, 16.66], [-9.46, 4.2, 16.75], [-6.36, 1.31, 16.79], [-8.9, 6.58, 18.2], [-6.92, 3.69, 18.24], [-6.36, 6.45, 18.33], [-10.16, 0.99, 18.46], [-10.16, 4.77, 18.58], [-9.46, 2.8, 19.09], [-6.92, 1.28, 19.54], [-7.64, 6.61, 20.02], [-7.61, 3.11, 20.11], [-8.9, 4.94, 20.32], [-9.46, 0.38, 20.42], [-6.35, 4.84, 20.46], [-8.9, 2.72, 21.77], [-6.85, 7.13, 21.85], [-6.35, 2.7, 21.87], [-10.17, 4.47, 22.25], [-0.01, 0.96, 22.24], [-9.39, 6.3, 22.76], [-6.79, 4.78, 23.41], [-7.72, 2.81, 23.48], [-7.59, 6.72, 23.71], [-8.9, 1.12, 23.88], [-9.36, 3.82, 23.98], [-6.44, 1.14, 24.0], [-6.35, 3.47, 48.7], [-8.03, 5.88, 48.73], [-6.34, 7.11, 46.72], [-4.64, 4.67, 46.71], [-6.34, 3.45, 44.23], [-8.03, 5.89, 44.23], [-6.34, 7.11, 42.08], [-4.64, 4.67, 42.08], [-6.34, 3.45, 39.83], [-8.03, 5.89, 39.83], [-6.34, 7.11, 37.58], [-4.64, 4.67, 37.58], [-6.34, 3.45, 35.33], [-8.03, 5.89, 35.33], [-6.34, 7.11, 33.08], [-4.64, 4.67, 33.08], [-6.4, 3.42, 30.82], [-8.08, 5.85, 30.88], [-6.39, 7.18, 28.5], [-4.63, 4.68, 28.37], [-5.72, 3.41, 25.97], [-7.96, 6.01, 26.34], [-2.96, 5.9, 48.7], [-4.64, 1.01, 48.73], [-2.95, 2.24, 46.72], [-1.25, 7.11, 46.71], [-2.95, 5.89, 44.23], [-4.64, 1.02, 44.23], [-2.95, 2.24, 42.08], [-1.25, 7.11, 42.08], [-2.95, 5.89, 39.83], [-4.64, 1.02, 39.83], [-2.95, 2.24, 37.58], [-1.25, 7.11, 37.58], [-2.95, 5.89, 35.33], [-4.64, 1.02, 35.33], [-2.95, 2.24, 33.08], [-1.25, 7.11, 33.08], [-2.92, 5.89, 30.93], [-4.66, 1.0, 30.97], [-2.94, 2.19, 28.67], [-1.25, 7.06, 28.57], [-2.85, 5.85, 26.66], [-4.54, 0.99, 26.67], [-9.74, 1.03, 48.7], [-1.25, 3.45, 48.73], [-9.73, 4.67, 46.72], [-8.03, 2.23, 46.71], [-9.73, 1.02, 44.23], [-1.25, 3.46, 44.23], [-9.73, 4.67, 42.08], [-8.03, 2.24, 42.08], [-9.73, 1.02, 39.83], [-1.25, 3.45, 39.83], [-9.73, 4.67, 37.58], [-8.03, 2.24, 37.58], [-9.73, 1.02, 35.33], [-1.25, 3.45, 35.33], [-9.73, 4.67, 33.08], [-8.03, 2.24, 33.08], [-9.65, 1.07, 30.78], [-1.18, 3.5, 30.93], [-9.62, 4.66, 28.41], [-8.03, 2.27, 28.58], [-9.91, 1.07, 26.1], [-1.44, 3.4, 26.45]], "relaxed_positions_A": [[-3.87, 3.36, 7.27], [-1.64, 0.46, 7.31], [-1.23, 3.26, 7.48], [-5.05, 4.95, 7.72], [-5.15, 1.58, 7.76], [-4.23, 6.87, 7.82], [-1.77, 5.37, 8.64], [-2.53, 3.38, 9.06], [-2.52, 7.21, 9.07], [-3.81, 1.69, 9.38], [-4.31, 4.56, 9.5], [-1.24, 1.62, 9.5], [-3.82, 6.86, 10.88], [-1.82, 3.97, 10.93], [-1.27, 6.76, 11.04], [-5.06, 1.26, 11.19], [-5.1, 5.09, 11.33], [-4.37, 3.1, 11.79], [-1.83, 1.59, 12.24], [-2.53, 6.93, 12.75], [-2.53, 3.4, 12.88], [-3.81, 5.25, 13.01], [-4.38, 0.7, 13.1], [-1.27, 5.11, 13.13], [-3.81, 3.08, 14.55], [-1.83, 0.18, 14.58], [-1.27, 2.94, 14.68], [-5.08, 4.8, 14.81], [-5.08, 1.26, 14.93], [-4.38, 6.6, 15.44], [-1.83, 5.1, 15.89], [-2.53, 3.13, 16.41], [-2.53, 6.9, 16.53], [-3.81, 1.45, 16.66], [-4.38, 4.2, 16.75], [-1.27, 1.31, 16.79], [-3.81, 6.58, 18.2], [-1.83, 3.69, 18.24], [-1.27, 6.45, 18.33], [-5.08, 0.99, 18.46], [-5.08, 4.77, 18.58], [-4.38, 2.8, 19.09], [-1.81, 1.3, 19.57], [-2.54, 6.62, 20.01], [-2.54, 3.11, 20.2], [-3.82, 4.97, 20.29], [-4.32, 0.44, 20.42], [-1.28, 4.79, 20.46], [-3.81, 2.91, 21.9], [-1.76, 7.12, 21.85], [-1.3, 2.63, 22.06], [-5.1, 4.52, 22.17], [-5.1, 1.03, 22.24], [-4.37, 6.31, 22.76], [-1.77, 4.83, 23.4], [-2.54, 2.83, 23.8], [-2.56, 6.73, 23.64], [-3.72, 1.17, 23.71], [-4.25, 3.88, 24.26], [-1.29, 0.92, 24.19], [-8.96, 3.36, 7.27], [-6.73, 0.46, 7.31], [-6.32, 3.26, 7.48], [-10.13, 4.95, 7.72], [-0.07, 1.58, 7.76], [-9.32, 6.87, 7.82], [-6.86, 5.37, 8.64], [-7.62, 3.38, 9.06], [-7.6, 7.21, 9.07], [-8.89, 1.69, 9.38], [-9.4, 4.56, 9.5], [-6.33, 1.62, 9.5], [-8.91, 6.86, 10.88], [-6.91, 3.97, 10.93], [-6.36, 6.76, 11.04], [-10.14, 1.26, 11.19], [-0.02, 5.09, 11.33], [-9.46, 3.1, 11.79], [-6.92, 1.59, 12.24], [-7.62, 6.93, 12.75], [-7.62, 3.4, 12.88], [-8.9, 5.25, 13.01], [-9.46, 0.7, 13.1], [-6.36, 5.11, 13.13], [-8.9, 3.08, 14.55], [-6.92, 0.18, 14.58], [-6.36, 2.94, 14.68], [-10.16, 4.8, 14.81], [-10.16, 1.26, 14.93], [-9.46, 6.6, 15.44], [-6.92, 5.1, 15.89], [-7.62, 3.13, 16.41], [-7.62, 6.9, 16.53], [-8.9, 1.45, 16.66], [-9.46, 4.2, 16.75], [-6.36, 1.31, 16.79], [-8.9, 6.58, 18.2], [-6.92, 3.69, 18.24], [-6.36, 6.45, 18.33], [-10.16, 0.99, 18.46], [-10.16, 4.77, 18.58], [-9.46, 2.8, 19.09], [-6.92, 1.29, 19.54], [-7.64, 6.62, 20.04], [-7.61, 3.12, 20.13], [-8.9, 4.95, 20.3], [-9.46, 0.39, 20.42], [-6.35, 4.84, 20.45], [-8.9, 2.73, 21.77], [-6.85, 7.12, 21.86], [-6.36, 2.7, 21.87], [-10.18, 4.48, 22.26], [-0.01, 0.96, 22.26], [-9.38, 6.3, 22.76], [-6.79, 4.78, 23.41], [-7.72, 2.82, 23.5], [-7.6, 6.72, 23.74], [-8.89, 1.12, 23.89], [-9.36, 3.83, 23.97], [-6.42, 1.13, 24.0], [-6.36, 3.45, 48.7], [-8.04, 5.87, 48.72], [-6.35, 7.1, 46.72], [-4.65, 4.66, 46.7], [-6.35, 3.44, 44.23], [-8.04, 5.88, 44.22], [-6.35, 7.1, 42.08], [-4.65, 4.66, 42.08], [-6.35, 3.44, 39.83], [-8.04, 5.88, 39.83], [-6.35, 7.1, 37.58], [-4.65, 4.66, 37.58], [-6.35, 3.44, 35.32], [-8.04, 5.88, 35.32], [-6.35, 7.1, 33.07], [-4.65, 4.66, 33.07], [-6.4, 3.41, 30.85], [-8.09, 5.84, 30.87], [-6.4, 7.16, 28.52], [-4.67, 4.65, 28.35], [-5.74, 3.37, 25.98], [-8.0, 5.98, 26.35], [-2.96, 5.89, 48.7], [-4.65, 1.0, 48.72], [-2.96, 2.23, 46.72], [-1.26, 7.1, 46.7], [-2.96, 5.88, 44.23], [-4.65, 1.01, 44.22], [-2.96, 2.22, 42.08], [-1.26, 7.1, 42.08], [-2.96, 5.88, 39.83], [-4.65, 1.01, 39.83], [-2.96, 2.22, 37.58], [-1.26, 7.1, 37.58], [-2.96, 5.88, 35.32], [-4.65, 1.01, 35.32], [-2.96, 2.22, 33.07], [-1.26, 7.1, 33.07], [-2.93, 5.89, 30.95], [-4.68, 0.99, 30.94], [-2.95, 2.19, 28.67], [-1.25, 7.06, 28.59], [-2.84, 5.84, 26.68], [-4.57, 0.97, 26.68], [-9.75, 1.02, 48.7], [-1.26, 3.44, 48.72], [-9.74, 4.66, 46.72], [-8.04, 2.22, 46.7], [-9.74, 1.0, 44.23], [-1.26, 3.44, 44.22], [-9.74, 4.66, 42.08], [-8.04, 2.22, 42.08], [-9.74, 1.01, 39.83], [-1.26, 3.44, 39.83], [-9.74, 4.66, 37.58], [-8.04, 2.22, 37.58], [-9.74, 1.01, 35.32], [-1.26, 3.44, 35.32], [-9.74, 4.66, 33.07], [-8.04, 2.22, 33.07], [-9.66, 1.06, 30.83], [-1.2, 3.49, 30.9], [-9.64, 4.63, 28.47], [-8.05, 2.25, 28.53], [-9.87, 1.05, 26.24], [-1.45, 3.38, 26.43]], "largest_force_eV_per_A": 0.054}, "notes_on_the_results": {"warnings": ["Spin–orbit coupling may close or invert PbSe's gap, so its edges may be out by a few tenths of an eV.", "The comparison with measurements had no search of the whole zone, and took every spin–orbit shift from r²SCAN, so it doesn't test how the edges of PbSe are found here."]}, "run_times": ["structure search with the learned potential PET-MAD and D3 (186 atoms): 408 s on 16 vCPUs (AMD EPYC).", "r²SCAN+rVV10 potentials and edges of a bulk crystal in our DFT code, 2 runs (2 to 12 atoms): 4 to 8 s each on 16 vCPUs (AMD EPYC, Intel Xeon).", "HSE06 band edges of a bulk crystal in our DFT code, 2 runs (2 to 12 atoms): 6 to 8 s each on 16 vCPUs (AMD EPYC).", "r²SCAN+rVV10 relaxation of a slab in our DFT code, 5 runs (66 to 186 atoms): 49 to 485 s each on 16 vCPUs (AMD EPYC).", "r²SCAN+rVV10 single point of a slab in our DFT code, 5 runs (66 to 186 atoms): 48 to 400 s each on 16 vCPUs (AMD EPYC, Intel Xeon).", "HSE06 band edges of ZrO₂, at listed points and over the zone, in our DFT code (12 atoms): 14 s on 16 vCPUs (AMD EPYC).", "HSE06 band edges of PbSe, at listed points and over the zone, in our DFT code (2 atoms): 9 s on 16 vCPUs (Intel Xeon).", "HSE06 band edges of PbSe over the zone, without and with spin–orbit coupling, each started from r²SCAN, in our DFT code (2 atoms): 41 s on 16 vCPUs (Intel Xeon)."]}